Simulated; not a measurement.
{"formula": "SrTi3Bi4", "space_group": "Fmmm", "property": "orbital make-up of the electronic states", "method": {"name": "r²SCAN+rVV10, with Löwdin's projections of the states", "program": "our DFT code", "known_error": "In our tests on 61 crystals, our DFT code and VASP agreed within 0.05 eV on a centre and 1 point on a share nine times in ten, but another choice of orbitals often changes a share by 10 to 60% of itself, and typically moves a centre by 0.1 eV, or by 0.3 for an early metal's d and 0.7 for a metal's p."}, "notes": ["Our DFT code projects the states on free atoms' orbitals, made orthogonal by Löwdin's method, and our own script averages over energy, so counts and shares are approximate.", "A shell's centre is the mean energy of the middle 80% of its filled states, over all its element's atoms, and its marks are the means around their 10% and 90% points. Its count includes its share of the bonds, so a formally empty shell has one too.", "Energies are from the Fermi level, and states are counted down to −17 eV. A shell may have gaps between its marks, so its centre is a mean and needn't be a level. Weight in a distant band can pull a mark far out, and the centre too.", "Densities of states are of both spins, and are converged to about 5%, except beside narrow peaks and in dips. Those at the Fermi level are averaged over about 0.1 eV, so beside a steep edge they take in its tail.", "The rest of the states lies in shells that aren't named, such as most elements' outer s, or in no orbital, as between the atoms. Most metals' empty p shells aren't projected on, so their neighbours' counts and shares take in part of that weight.", "The empty d shell of Sr is projected on for the shares, and not for the counts.", "The d shell of Sr is wide enough to take in part of the neighbours' states, so its weight at the Fermi level can be too high.", "These states are calculated without spin–orbit coupling, which would split Bi 6p."], "values": {"filled_shells": {"Ti 3d": {"electrons_per_atom": 3.0, "centre_eV": -1.33, "lower_mark_eV": -4.1, "upper_mark_eV": -0.3}, "Bi 6s": {"electrons_per_atom": 1.8, "centre_eV": -11.05, "lower_mark_eV": -12.1, "upper_mark_eV": -8.0}, "Bi 6p": {"electrons_per_atom": 3.8, "centre_eV": -2.72, "lower_mark_eV": -4.7, "upper_mark_eV": -0.9}}, "states_at_the_fermi_level_per_eV_per_atom": 0.33, "mean_states_per_eV_per_atom_in_ranges_from_the_fermi_level": {"−1.5 to 0 eV": 0.78, "−0.3 to 0 eV": 0.48, "0 to 0.3 eV": 0.26, "0 to 1.5 eV": 0.72}, "shares_at_the_fermi_level_percent": {"Ti 3d": 74, "Bi 6p": 18, "Sr 4d": 4, "Bi 6s": 1, "the rest": 3}, "states_at_the_fermi_level_per_eV_per_atom_of_its_element": {"Sr 4d": 0.1, "Ti 3d": 0.66, "Bi 6s": 0.005, "Bi 6p": 0.12}}, "structure": {"cell": {"a": 5.981, "b": 10.382, "c": 25.705}, "sites": [["Sr", "8i", 0, 0, 0.1962], ["Ti", "8i", 0, 0, 0.4113], ["Ti", "16j", 0.25, 0.25, 0.0907], ["Bi", "8h", 0, 0.3311, 0], ["Bi", "8i", 0, 0, 0.0662], ["Bi", "16m", 0, 0.1629, 0.3202]], "relaxed_in": "r²SCAN+rVV10", "starting_structure": "a guess, made by putting other elements into another crystal's structure, and relaxing or resizing it with learned potentials"}, "ground_state": {"method": "r²SCAN+rVV10", "program": "our DFT code", "energy_above_hull_meV_per_atom": 0, "magnetic_order": "none"}, "notes_on_the_results": {"notes": ["Within 1.5 eV of the Fermi level the density of states, per eV and atom and averaged over about 0.1 eV, is highest (1.35) at +1.35 eV. Within 1.5 eV of the Fermi level it is lowest (0.24) at +0.25 eV."]}, "run_times": {"this_property": ["Our DFT code, r²SCAN+rVV10 single point with density of states, 2 runs (16 atoms, 7×7×7 k-mesh, 13×13×13 k-mesh for the density of states): 2.0 to 4.2 min each on 16 vCPUs.", "Of these, the runs added for the analysis of the shells (methods run: r²SCAN+rVV10) used 66 vCPU-minutes.", "Of these, the runs added for the analysis of the Fermi level (methods run: r²SCAN+rVV10) used 33 vCPU-minutes.", "A calculation may also rest on runs that weren't added for it."]}}